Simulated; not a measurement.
{"series": "Whole layers on Pd(111)", "what_changes": "the metal", "about": "These values are gathered from the members' own records, and the series may have further members that aren't given here. A pair of members is compared in the methods that have both. The methods disagree on it if two put it in opposite orders, each by more than any stated margin, and it's otherwise too close to tell if one is within that margin. Signs are counted likewise. A percentage is null where the mean size is within the margin. Agreement between methods doesn't show that they're right.", "quantities": [{"quantity": "layer 1's energy per atom over the bulk metal, in eV", "methods_and_checks": ["Slab DFT in our DFT code, on pseudomorphic layers in the face's smallest cell, whose stacking r²SCAN+rVV10 chose and each method relaxed (VASP's values are single points). A negative first layer wets. This method missed our own mark against measurements. In r²SCAN+rVV10 the first layer's sign gave the observed growth in 29 of 35 pairs, and wrongly said 'wets' in 1 and 'does not wet' in 5, while guessing that metals alone are wetted gets 29. Most of the latter misses are cobalt's. Real growth needn't be in equilibrium, and no nitride or carbide was among those pairs. On twelve of their own faces, metals' layers, which should be zero, were within 0.04 eV of it (about 1% of their cohesive energies). The smallest cell can hold a layer that isn't stable. "], "members": [{"member": "Ag", "note": "Its own record lists doubts.", "r²SCAN+rVV10": -0.28, "PBEsol": -0.29, "rev-vdW-DF2": -0.29, "RPBE": -0.24}, {"member": "Al", "note": "Its own record lists doubts.", "r²SCAN+rVV10": -1.07, "PBEsol": -1.06, "rev-vdW-DF2": -1.04, "RPBE": -0.9}, {"member": "Au", "note": "Its own record lists doubts.", "r²SCAN+rVV10": -0.33, "PBEsol": -0.36, "rev-vdW-DF2": -0.33, "RPBE": -0.32}, {"member": "Co", "note": "Its own record lists doubts.", "r²SCAN+rVV10": 0.43, "PBEsol": 0.59, "rev-vdW-DF2": 0.56, "RPBE": 0.56}, {"member": "Cu", "note": "Its own record lists doubts.", "r²SCAN+rVV10": 0.02, "PBEsol": -0.02, "rev-vdW-DF2": -0.06, "RPBE": -0.02}, {"member": "Fe", "note": "Its own record lists doubts.", "r²SCAN+rVV10": 0.22, "PBEsol": 0.44, "rev-vdW-DF2": 0.39, "RPBE": 0.35}, {"member": "Ir", "note": "Its own record lists doubts.", "r²SCAN+rVV10": 0.64, "PBEsol": 0.6, "rev-vdW-DF2": 0.61, "RPBE": 0.69}, {"member": "Mo", "note": "Its own record lists doubts.", "r²SCAN+rVV10": 0.61, "PBEsol": 0.5, "rev-vdW-DF2": 0.53, "RPBE": 0.64}, {"member": "Nb", "note": "Its own record lists doubts.", "r²SCAN+rVV10": 0.2, "PBEsol": 0.17, "rev-vdW-DF2": 0.18, "RPBE": 0.24}, {"member": "Ni", "note": "Its own record lists doubts.", "r²SCAN+rVV10": 0.41, "PBEsol": 0.49, "rev-vdW-DF2": 0.44, "RPBE": 0.44}, {"member": "Os", "note": "Its own record lists doubts.", "r²SCAN+rVV10": 1.18, "PBEsol": 1.03, "rev-vdW-DF2": 1.05, "RPBE": 1.17}, {"member": "Pt", "note": "Its own record lists doubts.", "r²SCAN+rVV10": -0.03, "PBEsol": -0.03, "rev-vdW-DF2": -0.02, "RPBE": 0.0}, {"member": "Re", "note": "Its own record lists doubts.", "r²SCAN+rVV10": 0.84, "PBEsol": 0.72, "rev-vdW-DF2": 0.77, "RPBE": 0.9}, {"member": "Rh", "note": "Its own record lists doubts.", "r²SCAN+rVV10": 0.4, "PBEsol": 0.48, "rev-vdW-DF2": 0.48, "RPBE": 0.46}, {"member": "Ru", "note": "Its own record lists doubts.", "r²SCAN+rVV10": 0.95, "PBEsol": 0.89, "rev-vdW-DF2": 0.9, "RPBE": 0.97}, {"member": "Ta", "note": "Its own record lists doubts.", "r²SCAN+rVV10": 0.34, "PBEsol": 0.28, "rev-vdW-DF2": 0.28, "RPBE": 0.35}, {"member": "Ti", "note": "Its own record lists doubts.", "r²SCAN+rVV10": -0.3, "PBEsol": -0.3, "rev-vdW-DF2": -0.29, "RPBE": -0.18}, {"member": "V", "note": "Its own record lists doubts.", "r²SCAN+rVV10": 0.32, "PBEsol": 0.31, "rev-vdW-DF2": 0.33, "RPBE": 0.41}, {"member": "W", "note": "Its own record lists doubts.", "r²SCAN+rVV10": 0.82, "PBEsol": 0.66, "rev-vdW-DF2": 0.69, "RPBE": 0.81}, {"member": "Zn", "note": "Its own record lists doubts.", "r²SCAN+rVV10": -0.76, "PBEsol": -0.77, "rev-vdW-DF2": -0.76, "RPBE": -0.65}], "agreement": {"margin": 0.04, "PBEsol against r²SCAN+rVV10": {"on_each_member's_sign": {"agree": 18, "disagree": 0, "too_close_to_tell": 2}, "on_each_pair's_order": {"agree": 173, "disagree": 3, "too_close_to_tell": 14}, "mean_difference": -0.014, "mean_absolute_difference_as_percent_of_the_mean_size": 13.6, "mean_absolute_difference_in_changes_between_members_as_percent_of_their_mean_size": 15.9}, "rev-vdW-DF2 against r²SCAN+rVV10": {"on_each_member's_sign": {"agree": 18, "disagree": 0, "too_close_to_tell": 2}, "on_each_pair's_order": {"agree": 176, "disagree": 2, "too_close_to_tell": 12}, "mean_difference": -0.0095, "mean_absolute_difference_as_percent_of_the_mean_size": 11.1, "mean_absolute_difference_in_changes_between_members_as_percent_of_their_mean_size": 13.2}, "RPBE against r²SCAN+rVV10": {"on_each_member's_sign": {"agree": 18, "disagree": 0, "too_close_to_tell": 2}, "on_each_pair's_order": {"agree": 178, "disagree": 0, "too_close_to_tell": 12}, "mean_difference": 0.0535, "mean_absolute_difference_as_percent_of_the_mean_size": 11.7, "mean_absolute_difference_in_changes_between_members_as_percent_of_their_mean_size": 9.7}}}, {"quantity": "layer 2's energy per atom over the bulk metal, in eV", "methods_and_checks": ["Slab DFT in our DFT code, on pseudomorphic layers in the face's smallest cell, whose stacking r²SCAN+rVV10 chose and each method relaxed (VASP's values are single points). A negative first layer wets. This method missed our own mark against measurements. In r²SCAN+rVV10 the first layer's sign gave the observed growth in 29 of 35 pairs, and wrongly said 'wets' in 1 and 'does not wet' in 5, while guessing that metals alone are wetted gets 29. Most of the latter misses are cobalt's. Real growth needn't be in equilibrium, and no nitride or carbide was among those pairs. On twelve of their own faces, metals' layers, which should be zero, were within 0.04 eV of it (about 1% of their cohesive energies). The smallest cell can hold a layer that isn't stable. "], "members": [{"member": "Ag", "note": "Its own record lists doubts.", "r²SCAN+rVV10": 0.01, "PBEsol": 0.02, "rev-vdW-DF2": 0.01, "RPBE": 0.03}, {"member": "Al", "note": "Its own record lists doubts.", "r²SCAN+rVV10": -0.13, "PBEsol": -0.12, "rev-vdW-DF2": -0.13, "RPBE": -0.14}, {"member": "Au", "note": "Its own record lists doubts.", "r²SCAN+rVV10": -0.01, "PBEsol": 0.0, "rev-vdW-DF2": -0.01, "RPBE": -0.02}, {"member": "Co", "note": "Its own record lists doubts.", "r²SCAN+rVV10": 0.06, "PBEsol": 0.09, "rev-vdW-DF2": 0.07, "RPBE": 0.05}, {"member": "Cu", "note": "Its own record lists doubts.", "r²SCAN+rVV10": 0.06, "PBEsol": 0.05, "rev-vdW-DF2": 0.04, "RPBE": 0.03}, {"member": "Fe", "note": "Its own record lists doubts.", "r²SCAN+rVV10": 0.08, "PBEsol": 0.18, "rev-vdW-DF2": 0.14, "RPBE": 0.11}, {"member": "Ir", "note": "Its own record lists doubts.", "r²SCAN+rVV10": -0.03, "PBEsol": -0.1, "rev-vdW-DF2": -0.08, "RPBE": -0.07}, {"member": "Mo", "note": "Its own record lists doubts.", "r²SCAN+rVV10": 0.27, "PBEsol": 0.24, "rev-vdW-DF2": 0.22, "RPBE": 0.19}, {"member": "Nb", "note": "Its own record lists doubts.", "r²SCAN+rVV10": 0.11, "PBEsol": 0.09, "rev-vdW-DF2": 0.07, "RPBE": 0.07}, {"member": "Ni", "note": "Its own record lists doubts.", "r²SCAN+rVV10": 0.15, "PBEsol": 0.18, "rev-vdW-DF2": 0.15, "RPBE": 0.13}, {"member": "Os", "note": "Its own record lists doubts.", "r²SCAN+rVV10": -0.32, "PBEsol": -0.29, "rev-vdW-DF2": -0.29, "RPBE": -0.31}, {"member": "Pt", "note": "Its own record lists doubts.", "r²SCAN+rVV10": 0.07, "PBEsol": 0.03, "rev-vdW-DF2": 0.04, "RPBE": 0.05}, {"member": "Re", "note": "Its own record lists doubts.", "r²SCAN+rVV10": -0.38, "PBEsol": -0.33, "rev-vdW-DF2": -0.36, "RPBE": -0.4}, {"member": "Rh", "note": "Its own record lists doubts.", "r²SCAN+rVV10": 0.03, "PBEsol": -0.01, "rev-vdW-DF2": 0.01, "RPBE": 0.04}, {"member": "Ru", "note": "Its own record lists doubts.", "r²SCAN+rVV10": -0.24, "PBEsol": -0.26, "rev-vdW-DF2": -0.25, "RPBE": -0.27}, {"member": "Ta", "note": "Its own record lists doubts.", "r²SCAN+rVV10": 0.06, "PBEsol": 0.04, "rev-vdW-DF2": 0.01, "RPBE": -0.01}, {"member": "Ti", "note": "Its own record lists doubts.", "r²SCAN+rVV10": -0.07, "PBEsol": -0.08, "rev-vdW-DF2": -0.11, "RPBE": -0.09}, {"member": "V", "note": "Its own record lists doubts.", "r²SCAN+rVV10": -0.25, "PBEsol": -0.21, "rev-vdW-DF2": -0.22, "RPBE": -0.21}, {"member": "W", "note": "Its own record lists doubts.", "r²SCAN+rVV10": 0.35, "PBEsol": 0.3, "rev-vdW-DF2": 0.27, "RPBE": 0.25}, {"member": "Zn", "note": "Its own record lists doubts.", "r²SCAN+rVV10": -0.09, "PBEsol": -0.09, "rev-vdW-DF2": -0.09, "RPBE": -0.09}], "agreement": {"margin": 0.04, "PBEsol against r²SCAN+rVV10": {"on_each_member's_sign": {"agree": 14, "disagree": 0, "too_close_to_tell": 6}, "on_each_pair's_order": {"agree": 151, "disagree": 0, "too_close_to_tell": 39}, "mean_difference": 0.0, "mean_absolute_difference_as_percent_of_the_mean_size": 22.4, "mean_absolute_difference_in_changes_between_members_as_percent_of_their_mean_size": 21.6}, "rev-vdW-DF2 against r²SCAN+rVV10": {"on_each_member's_sign": {"agree": 13, "disagree": 0, "too_close_to_tell": 7}, "on_each_pair's_order": {"agree": 154, "disagree": 0, "too_close_to_tell": 36}, "mean_difference": -0.012, "mean_absolute_difference_as_percent_of_the_mean_size": 19.5, "mean_absolute_difference_in_changes_between_members_as_percent_of_their_mean_size": 18.6}, "RPBE against r²SCAN+rVV10": {"on_each_member's_sign": {"agree": 14, "disagree": 0, "too_close_to_tell": 6}, "on_each_pair's_order": {"agree": 152, "disagree": 0, "too_close_to_tell": 38}, "mean_difference": -0.0195, "mean_absolute_difference_as_percent_of_the_mean_size": 22.0, "mean_absolute_difference_in_changes_between_members_as_percent_of_their_mean_size": 19.0}}}, {"quantity": "the first layer buried under the substrate's top one, over lying on it, in eV per atom", "methods_and_checks": ["Slab DFT in our DFT code, on pseudomorphic layers in the face's smallest cell, whose stacking r²SCAN+rVV10 chose and each method relaxed (VASP's values are single points). A negative first layer wets. This method missed our own mark against measurements. In r²SCAN+rVV10 the first layer's sign gave the observed growth in 29 of 35 pairs, and wrongly said 'wets' in 1 and 'does not wet' in 5, while guessing that metals alone are wetted gets 29. Most of the latter misses are cobalt's. Real growth needn't be in equilibrium, and no nitride or carbide was among those pairs. On twelve of their own faces, metals' layers, which should be zero, were within 0.04 eV of it (about 1% of their cohesive energies). The smallest cell can hold a layer that isn't stable. "], "members": [{"member": "Ag", "note": "Its own record lists doubts.", "r²SCAN+rVV10": 0.12, "PBEsol": 0.15, "rev-vdW-DF2": 0.14, "RPBE": 0.11}, {"member": "Al", "note": "Its own record lists doubts.", "r²SCAN+rVV10": -0.79, "PBEsol": -0.84, "rev-vdW-DF2": -0.82, "RPBE": -0.95}, {"member": "Au", "note": "Its own record lists doubts.", "r²SCAN+rVV10": 0.26, "PBEsol": 0.27, "rev-vdW-DF2": 0.25, "RPBE": 0.23}, {"member": "Co", "note": "Its own record lists doubts.", "r²SCAN+rVV10": -0.57, "PBEsol": -0.55, "rev-vdW-DF2": -0.52, "RPBE": -0.57}, {"member": "Cu", "note": "Its own record lists doubts.", "r²SCAN+rVV10": -0.24, "PBEsol": -0.23, "rev-vdW-DF2": -0.19, "RPBE": -0.23}, {"member": "Fe", "note": "Its own record lists doubts.", "r²SCAN+rVV10": -0.72, "PBEsol": -0.74, "rev-vdW-DF2": -0.71, "RPBE": -0.75}, {"member": "Ir", "note": "Its own record lists doubts.", "r²SCAN+rVV10": -0.3, "PBEsol": -0.37, "rev-vdW-DF2": -0.37, "RPBE": -0.39}, {"member": "Mo", "note": "Its own record lists doubts.", "r²SCAN+rVV10": -0.81, "PBEsol": -0.86, "rev-vdW-DF2": -0.86, "RPBE": -0.91}, {"member": "Nb", "note": "Its own record lists doubts.", "r²SCAN+rVV10": -0.99, "PBEsol": -1.04, "rev-vdW-DF2": -1.05, "RPBE": -1.08}, {"member": "Ni", "note": "Its own record lists doubts.", "r²SCAN+rVV10": -0.57, "PBEsol": -0.42, "rev-vdW-DF2": -0.39, "RPBE": -0.44}, {"member": "Os", "note": "Its own record lists doubts.", "r²SCAN+rVV10": -0.61, "PBEsol": -0.62, "rev-vdW-DF2": -0.62, "RPBE": -0.67}, {"member": "Pt", "note": "Its own record lists doubts.", "r²SCAN+rVV10": 0.01, "PBEsol": -0.01, "rev-vdW-DF2": -0.02, "RPBE": -0.02}, {"member": "Re", "note": "Its own record lists doubts.", "r²SCAN+rVV10": -0.78, "PBEsol": -0.8, "rev-vdW-DF2": -0.8, "RPBE": -0.87}, {"member": "Rh", "note": "Its own record lists doubts.", "r²SCAN+rVV10": -0.26, "PBEsol": -0.31, "rev-vdW-DF2": -0.3, "RPBE": -0.27}, {"member": "Ru", "note": "Its own record lists doubts.", "r²SCAN+rVV10": -0.52, "PBEsol": -0.58, "rev-vdW-DF2": -0.57, "RPBE": -0.59}, {"member": "Ta", "note": "Its own record lists doubts.", "r²SCAN+rVV10": -1.12, "PBEsol": -1.15, "rev-vdW-DF2": -1.14, "RPBE": -1.18}, {"member": "Ti", "note": "Its own record lists doubts.", "r²SCAN+rVV10": -1.13, "PBEsol": -1.21, "rev-vdW-DF2": -1.21, "RPBE": -1.21}, {"member": "V", "note": "Its own record lists doubts.", "r²SCAN+rVV10": -1.11, "PBEsol": -1.18, "rev-vdW-DF2": -1.16, "RPBE": -1.17}, {"member": "W", "note": "Its own record lists doubts.", "r²SCAN+rVV10": -0.88, "PBEsol": -0.92, "rev-vdW-DF2": -0.92, "RPBE": -0.98}, {"member": "Zn", "note": "Its own record lists doubts.", "r²SCAN+rVV10": -0.46, "PBEsol": -0.43, "rev-vdW-DF2": -0.4, "RPBE": -0.47}], "agreement": {"margin": 0.04, "PBEsol against r²SCAN+rVV10": {"on_each_member's_sign": {"agree": 19, "disagree": 0, "too_close_to_tell": 1}, "on_each_pair's_order": {"agree": 175, "disagree": 1, "too_close_to_tell": 14}, "mean_difference": -0.0185, "mean_absolute_difference_as_percent_of_the_mean_size": 7.1, "mean_absolute_difference_in_changes_between_members_as_percent_of_their_mean_size": 11.5}, "rev-vdW-DF2 against r²SCAN+rVV10": {"on_each_member's_sign": {"agree": 19, "disagree": 0, "too_close_to_tell": 1}, "on_each_pair's_order": {"agree": 174, "disagree": 2, "too_close_to_tell": 14}, "mean_difference": -0.0095, "mean_absolute_difference_as_percent_of_the_mean_size": 7.6, "mean_absolute_difference_in_changes_between_members_as_percent_of_their_mean_size": 13.2}, "RPBE against r²SCAN+rVV10": {"on_each_member's_sign": {"agree": 19, "disagree": 0, "too_close_to_tell": 1}, "on_each_pair's_order": {"agree": 175, "disagree": 1, "too_close_to_tell": 14}, "mean_difference": -0.047, "mean_absolute_difference_as_percent_of_the_mean_size": 10.0, "mean_absolute_difference_in_changes_between_members_as_percent_of_their_mean_size": 13.6}}}]}